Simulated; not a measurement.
{"formula": "Li2AgPS4", "space_group": "Pmn2_1", "property": "effective masses", "method": {"name": "r²SCAN without spin–orbit coupling or phonons, as the bare bands' conductivity masses, averaged over each edge's carriers at 300 K", "program": "The DFT code and BoltzTraP2 26.3.1", "known_error": "In our tests against HSE06 with spin–orbit coupling, r²SCAN's mean masses were 8% off for the electrons of 12 semiconductors and 13% off for the holes of nine, which were mostly too light."}, "notes": ["A carrier's mass is the harmonic mean over directions.", "The distance to the next band is the least at one k-point, among the states within 0.1 eV of the edge.", "Coordinates of k are in the reciprocal axes of the conventional cell.", "The remaining notes are on the crystal's structure and ground state.", "r²SCAN puts Cu's and Ag's filled d levels too high, so such a compound's gap is typically 0.6 to 1.1 eV too narrow, and can close."], "structure": {"cell": {"a": 7.708, "b": 6.566, "c": 6.35}, "sites": [["Li", "4b", 0.2451, 0.1877, 0], ["Ag", "2a", 0, 0.3496, 0.4942], ["P", "2a", 0, 0.6874, 0.9939], ["S", "2a", 0, 0.3904, 0.8941], ["S", "2a", 0, 0.7019, 0.3166], ["S", "4b", 0.2167, 0.8339, 0.8812]], "relaxed_in": "r²SCAN", "starting_structure": "a guess, made by putting other elements into another crystal's structure, and relaxing or resizing it with learned potentials"}, "values": {"electron_mass_mₑ": 1.0, "electron_masses_by_direction_mₑ": {"along a": 0.52, "along c": 1.2, "along b": 4.8}, "electron_density_of_states_mass_mₑ": 3.0, "effective_density_of_conduction_states_at_300_K_per_cm3": 1.3e+20, "conduction_bottom_at": "near k = (0, 0, 0.4)", "distance_to_the_next_conduction_band_eV": 0.0, "hole_mass_mₑ": 2.7, "hole_masses_by_direction_mₑ": {"along c": 1.6, "along b": 3.7, "along a": 4.6}, "hole_density_of_states_mass_mₑ": 4.8, "effective_density_of_valence_states_at_300_K_per_cm3": 2.6e+20, "valence_top_at": "zone-boundary point k = (0, 0.5, 0)", "distance_to_the_next_valence_band_eV": 0.0}, "ground_state": {"method": "r²SCAN", "program": "dft", "energy_above_hull_meV_per_atom": 0, "magnetic_order": "none"}, "run_times": {"this_property": ["r²SCAN single point with band energies, 6 runs (16 atoms, 36 k-points): from 13 s (bands at 39 k-points) to 48 s (bands at 320 k-points) on 16 vCPUs (Intel Xeon), summing to 2.7 min.", "r²SCAN single point with band energies (16 atoms, 36 k-points, bands at 1 k-point): 12 s on 4 vCPUs (Intel Xeon).", "BoltzTraP2, band interpolation and Boltzmann transport (16 atoms, 7 bands, 726 irreducible k-points): 19 s on 4 vCPUs (AMD EPYC).", "Together these used 45 vCPU-minutes."]}}